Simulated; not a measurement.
{"title": "Diffusion of Na through Mo₃Si, as an interstitial", "series": ["Guests in Mo₃Si, between the sites", "Na in silicides, between the sites"], "method": "Plane-wave PAW DFT in our DFT code, in a neutral periodic cell of the ideal crystal, of fixed size, at 0 K, with no zero-point energy or spin–orbit coupling. The learned potential PET-MAD-S 1.6 proposed starting structures, and gives none of the values. r²SCAN relaxed them with quicker settings: a 2×2×2 k-mesh, a smearing of 0.2 eV, coarser grids, larger cores for a host's late metals, and plane waves that fade out around 390 eV. r²SCAN's energies are single points at those structures, on a 5×5×5 mesh (interpolated from a coarser one) with that cutoff at 450 eV and a search for lower electronic and magnetic states, and are extrapolated from a smearing of 0.1 eV to none. PBEsol, RPBE and optB86b-vdW gave single points on the coarse mesh, with spin only where r²SCAN has moments and with those structures stretched to each one's own lattice, and take r²SCAN's correction for the mesh.", "search": "The potential found 6 forms and tried 44 paths between them. r²SCAN then made 13 relaxations, screened the saddles that could matter by single points, and made 6 climbing-image elastic bands, from bent starts. No saddle's vibrations were calculated. The search lets the guest push out a host atom that stays near, but adds no other defect to the ideal crystal. This is diffusion through the perfect lattice, while in a real film grain boundaries are often much faster.", "definitions": "The migration barrier is the highest saddle of the lowest path found on which the guest can travel without end, over the defect's lowest form. The highest saddle over the guest's own element is the solution energy plus the barrier. The guest comes from body-centred cubic Na. A relaxation volume is by how much the defect would swell a free crystal, and directions are on the conventional cell's three axes.", "known_errors": "Interstitials' barriers in compounds haven't been checked against measurements. In tests, a final mesh 1.6 times as dense moved 9 barriers by 0.01 eV on average (0.4% of their size, and 0.03 eV at most), and 21 vacancies' formation energies by 0.03 eV on average (1.4% of their size, and 0.13 eV at most). Cells of twice the size moved 14 barriers by 0.09 eV on average (3.0% of their size, and 0.39 eV at most), and 12 vacancies' formation energies by 0.07 eV on average (2.3% of their size, and 0.29 eV at most). VASP in our DFT code's place moved 7 barriers by 0.01 eV on average (0.3% of their size, and 0.02 eV at most), and 4 vacancies' formation energies by 0.01 eV on average (0.3% of their size, and 0.02 eV at most). The search can miss a lower path or form. Of 53 routes that a test searched again, twice as hard and with other potentials, 4 ended with a saddle or a resting form over 0.1 eV lower, and 2 with one that much higher, by up to 23% of the barrier. ", "host": {"name": "Mo₃Si", "structure": "Cr₃Si type (A15)", "space_group": "Pm-3n (223)", "r²SCAN lattice constants, Å": [4.884, 4.884, 4.884], "r²SCAN bulk modulus, GPa": 264, "supercell": "128 sites, at least 13.81 Å from their images", "formation energy, eV per atom": {"r²SCAN": -0.33, "PBEsol": -0.37, "RPBE": -0.31, "optB86b-vdW": -0.31}, "r²SCAN mean Bader charges, e": {"Mo": 0.21, "Si": -0.62}, "r²SCAN chemical potentials, in eV from the pure elements'": {"Mo-rich": {"Mo": 0.0, "Si": -1.32}, "Si-rich": {"Mo": -0.44, "Si": 0.0}}}, "values": {"migration barrier, eV": {"r²SCAN": 0.55, "PBEsol": 0.55, "RPBE": 0.51, "optB86b-vdW": 0.53}, "solution energy, eV": {"r²SCAN": 9.62, "PBEsol": 9.63, "RPBE": 9.44, "optB86b-vdW": 9.29}, "highest saddle over the guest's own element, eV": {"r²SCAN": 10.17, "PBEsol": 10.18, "RPBE": 9.94, "optB86b-vdW": 9.82}, "directions": "That barrier is for travel in all three dimensions.", "agreement": "r²SCAN, PBEsol, RPBE and optB86b-vdW put the migration barrier from 0.51 to 0.55 eV, a spread of 7% of r²SCAN's value."}, "rates": {"about": "Each is log₁₀ of a rate in s⁻¹, as ν exp(−E/kT) with that functional's energy. ν is 4.4 THz, the frequency in a sine-shaped well of the limiting hop's r²SCAN height, length and mass. That leaves out the entropy and the number of equivalent hops, which can add two or more decades, and an error of 0.1 eV is 0.75 decades at 400 °C.", "one interstitial's passages over the highest saddle": {"100 °C": {"r²SCAN": 5.2, "PBEsol": 5.3, "RPBE": 5.8, "optB86b-vdW": 5.5}, "400 °C": {"r²SCAN": 8.5, "PBEsol": 8.6, "RPBE": 8.9, "optB86b-vdW": 8.7}, "800 °C": {"r²SCAN": 10.1, "PBEsol": 10.1, "RPBE": 10.3, "optB86b-vdW": 10.2}}}, "the lowest form, in r²SCAN": {"form": "The guest lies off the sites, 1.72 Å from the nearest.", "guest's nearest atoms' distances, Å": {"Mo": [2.23, 2.23, 2.23], "Si": [2.41, 2.41]}, "guest's Bader charge, e": 0.66, "guest's Bader volume, Å³": 5.4, "guest's moment, μB": 0.0, "relaxation volume, Å³": 20.1, "atoms around the guest (x y z from it, Å)": "Mo 1.58 0.00 1.57; Mo 0.01 1.57 -1.58; Mo -1.57 -1.58 -0.01; Si -1.38 1.39 1.39; Si 1.40 -1.39 -1.39; Mo -1.22 -1.23 2.42; Mo -2.41 1.24 -1.23; Mo -1.22 -1.23 -2.43; Mo 1.24 -2.42 1.22; Mo 1.24 2.43 1.23; Mo 2.43 1.23 -1.24"}, "the highest saddle, in r²SCAN": {"on a hop in which": "the guest moves 2.44 Å", "guest's nearest atoms' distances, Å": {"Si": [2.16], "Mo": [2.16, 2.33, 2.34, 2.76, 2.76]}, "guest's Bader charge, e": 0.65, "guest's Bader volume, Å³": 5.5, "guest's moment, μB": 0.0, "relaxation volume, Å³": 21.1, "atoms around the guest (x y z from it, Å)": "Si 1.71 0.00 -1.31; Mo -0.07 0.00 2.16; Mo -1.58 -1.29 -1.13; Mo -1.58 1.29 -1.13; Mo 1.21 -2.46 0.32; Mo 1.21 2.46 0.32; Mo 2.39 0.00 1.53; Mo -2.50 0.00 1.53; Si -1.27 -2.40 1.50; Si -1.27 2.40 1.50; Mo -0.07 0.00 -3.39; Mo 1.15 -2.41 -2.14; Mo 1.15 2.41 -2.14"}, "path": {"about": "Energies here are r²SCAN's with the quicker settings, over form A, which is the lowest with the final ones. These hops can be repeated without end, and each round advances the guest by 2.44 Å along [0 1 0] on average.", "forms": {"A": {"energy, eV": 0.0, "form": "The guest lies off the sites, 1.72 Å from the nearest."}}, "hops": [{"from": "A", "to": "A", "in which": "the guest moves 2.44 Å", "top, eV": 0.56}]}, "run_times": ["r²SCAN relaxation of the perfect supercell, in our DFT code (128 atoms): 153 s on 16 vCPUs (Intel Xeon).", "r²SCAN single points at the full cutoff, on the fine mesh with a search for lower electronic states, and on the coarse mesh, in our DFT code, 3 runs (128 to 129 atoms): 43 to 44 s each on one H100.", "single points in PBEsol, RPBE, optB86b-vdW, in our DFT code, 2 runs (128 to 129 atoms): 12 to 18 s each on one H100.", "relaxations of a reference crystal or molecule in each functional, in our DFT code, 8 runs (1 to 8 atoms): 5 to 21 s each on 8 vCPUs (AMD EPYC).", "a search for forms and paths with the learned potential PET-MAD-S 1.6, which only proposes structures (129 atoms): 1,799 s on 8 vCPUs (Intel Xeon).", "a stretch of the search for the lowest path, which is many r²SCAN relaxations and elastic bands, in our DFT code (129 atoms): 245 s on one H100."]}